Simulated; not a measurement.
{"material": "amorphous Si₅₂Ta₂₇Y₂₁ oxynitride with 30% N", "family": "silicate, aluminate and oxynitride glasses", "design": {"Al": 0, "Mg": 0, "Sr": 0, "La": 0, "Y": 21, "Sc": 0, "Ta": 27, "Ti": 0, "nitrogen": 30}, "nominal_atomic_percent": {"Si": 18.8, "Ta": 9.76, "Y": 7.59, "O": 44.69, "N": 19.15}, "method": "One small cell of this glass, which a learned potential quenched from the melt. r²SCAN in the DFT code relaxed the atoms without spin, in a cell whose volume the potential had set, and HSE06 was run on the result. A gap lies between a cell's highest filled and lowest empty levels at Γ, so tail and defect states count. The formation energy is from the elements' crystals and O₂ and N₂ molecules, with no correction. The quench is many orders of magnitude faster than any real melt's, and the glass has no hydrogen or pores, so a deposited film may be denser or lighter. This composition may crystallise, unmix or lose nitrogen when it is really melted.", "check_against_measurements": "None of these values has been checked against measurements.", "atoms_in_the_cell": {"N": 16, "O": 37, "Si": 16, "Ta": 8, "Y": 6}, "shows_crystalline_order": false, "formation_energy_ev_per_atom": -2.467, "r2scan_gap_ev": 2.28, "hse06_gap_ev": 3.11, "relaxation": {"converged": true, "steps": 8, "energy_change_ev": -0.332, "largest_force_left_ev_per_angstrom": 0.046}, "structure_from_the_learned_potential": {"cubic_cell_side_angstrom": 10.409, "positions_angstrom": {"N": [[3.411, 1.455, 1.23], [5.673, 7.391, 7.971], [8.936, 2.717, 8.252], [9.107, 1.841, 3.039], [3.227, 0.548, 4.739], [7.082, 4.863, 7.765], [9.921, 9.613, 3.926], [5.201, 6.031, 2.953], [7.535, 8.239, 10.036], [0.552, 1.659, 0.676], [5.67, 2.573, 8.803], [10.019, 1.424, 5.758], [1.812, 3.77, 2.142], [8.479, 3.141, 0.621], [5.256, 1.745, 6.101], [0.175, 7.376, 5.867]], "O": [[2.468, 6.239, 1.153], [0.974, 2.226, 8.447], [1.672, 5.516, 7.277], [9.225, 9.595, 6.556], [2.579, 2.963, 5.887], [8.228, 7.225, 7.13], [4.913, 7.637, 0.463], [9.024, 0.186, 9.022], [6.502, 6.318, 5.495], [5.166, 8.381, 4.461], [0.418, 9.012, 0.94], [5.89, 4.902, 10.351], [7.831, 6.341, 1.789], [3.158, 8.897, 6.486], [6.859, 3.253, 2.974], [3.804, 9.465, 2.385], [9.661, 4.671, 6.404], [4.496, 3.035, 4.152], [9.159, 4.441, 3.052], [7.686, 3.119, 5.658], [3.264, 8.81, 9.028], [5.653, 0.888, 3.022], [1.303, 1.341, 3.056], [10.134, 8.102, 8.603], [1.832, 8.223, 3.83], [7.565, 0.483, 4.902], [9.878, 7.01, 3.316], [4.323, 4.875, 8.256], [8.576, 10.356, 1.086], [1.188, 5.096, 4.695], [6.066, 10.407, 8.31], [10.321, 5.654, 1.12], [1.235, 10.178, 7.774], [3.9, 6.273, 5.263], [1.235, 4.312, 9.931], [5.578, 10.372, 0.516], [3.612, 0.862, 7.923]], "Si": [[9.294, 5.911, 2.333], [9.575, 8.058, 7.071], [1.435, 5.005, 1.028], [5.772, 4.259, 8.781], [4.617, 0.461, 1.809], [8.304, 3.814, 7.021], [2.799, 9.844, 7.803], [1.965, 2.083, 1.69], [3.771, 2.037, 5.258], [8.331, 3.154, 2.313], [5.298, 6.749, 4.508], [0.239, 8.082, 4.248], [9.124, 0.11, 5.138], [5.219, 1.327, 7.749], [6.825, 6.463, 7.115], [0.56, 5.674, 6.08]], "Ta": [[5.825, 8.701, 9.4], [6.008, 6.262, 1.257], [10.069, 0.453, 2.226], [6.461, 2.019, 4.469], [9.276, 9.035, 10.108], [10.109, 3.003, 9.942], [3.42, 9.212, 4.41], [10.148, 1.039, 7.599]], "Y": [[3.26, 4.788, 3.665], [2.65, 8.368, 0.838], [2.573, 3.572, 7.997], [3.541, 6.833, 7.386], [0.276, 3.045, 4.326], [7.21, 1.357, 10.044]]}}, "structure_relaxed_by_dft": {"cubic_cell_side_angstrom": 10.409, "positions_angstrom": {"N": [[3.451, 1.486, 1.192], [5.685, 7.436, 7.969], [8.822, 2.635, 8.277], [9.122, 1.825, 3.026], [3.146, 0.571, 4.706], [7.048, 4.865, 7.771], [9.876, 9.582, 3.938], [5.227, 6.097, 2.947], [7.563, 8.23, 10.04], [0.516, 1.712, 0.645], [5.605, 2.596, 8.793], [10.004, 1.411, 5.752], [1.809, 3.738, 2.176], [8.482, 3.151, 0.629], [5.233, 1.715, 6.086], [0.166, 7.337, 5.868]], "O": [[2.501, 6.221, 1.241], [0.906, 2.351, 8.369], [1.684, 5.467, 7.266], [9.191, 9.578, 6.568], [2.561, 2.945, 5.882], [8.262, 7.194, 7.191], [4.954, 7.632, 0.44], [9.025, 0.136, 8.986], [6.529, 6.364, 5.502], [5.174, 8.441, 4.51], [0.428, 9.019, 0.922], [5.863, 4.899, 10.387], [7.876, 6.339, 1.754], [3.125, 8.915, 6.473], [6.861, 3.258, 2.989], [3.792, 9.471, 2.365], [9.631, 4.657, 6.483], [4.462, 3.042, 4.136], [9.181, 4.42, 3.056], [7.627, 3.106, 5.697], [3.183, 8.775, 9.015], [5.622, 0.887, 3.028], [1.314, 1.263, 2.96], [10.16, 8.124, 8.598], [1.813, 8.23, 3.828], [7.546, 0.469, 4.919], [9.905, 6.99, 3.3], [4.31, 4.938, 8.284], [8.62, 10.399, 1.016], [1.166, 5.041, 4.708], [6.112, 0.026, 8.319], [10.353, 5.648, 1.116], [1.226, 10.253, 7.802], [3.926, 6.289, 5.27], [1.303, 4.3, 9.975], [5.584, 10.347, 0.501], [3.619, 0.838, 7.943]], "Si": [[9.318, 5.881, 2.335], [9.583, 8.056, 7.071], [1.467, 4.995, 1.071], [5.744, 4.284, 8.79], [4.627, 0.462, 1.775], [8.271, 3.781, 7.056], [2.771, 9.842, 7.802], [1.988, 2.069, 1.634], [3.759, 2.036, 5.24], [8.326, 3.155, 2.321], [5.315, 6.818, 4.533], [0.234, 8.065, 4.257], [9.102, 0.085, 5.152], [5.22, 1.312, 7.748], [6.836, 6.476, 7.127], [0.539, 5.616, 6.093]], "Ta": [[5.883, 8.717, 9.412], [6.044, 6.278, 1.252], [10.056, 0.412, 2.25], [6.473, 1.99, 4.467], [9.309, 9.042, 10.102], [10.13, 3.052, 9.969], [3.407, 9.248, 4.389], [10.12, 1.085, 7.595]], "Y": [[3.286, 4.818, 3.659], [2.646, 8.368, 0.844], [2.643, 3.52, 8.006], [3.507, 6.871, 7.403], [0.392, 2.962, 4.256], [7.246, 1.406, 9.981]]}}, "run_times": ["a learned potential's quench at 7 K/ps in LAMMPS, 4 melts to a run, 4 runs (398 to 401 atoms): 4,057 to 4,142 s each on 4 vCPUs (AMD EPYC).", "a learned potential's quench of 6 small cells in LAMMPS (83 atoms): 246 s on 4 vCPUs (AMD EPYC).", "r²SCAN relaxation, 6 runs (80 to 83 atoms): 44 to 169 s each on 16 vCPUs (AMD EPYC, Intel Xeon).", "r²SCAN single point, 6 runs (80 to 83 atoms): 6 to 11 s each on 16 vCPUs (AMD EPYC, Intel Xeon).", "HSE06 single point, 6 runs (80 to 83 atoms): 14 to 25 s each on 16 vCPUs (AMD EPYC, Intel Xeon)."]}